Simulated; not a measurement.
{"formula": "Sc5Bi3S", "space_group": "P6_3/mcm", "property": "orbital make-up of the electronic states", "method": {"name": "r²SCAN, with Löwdin's projections of the states", "program": "our DFT code", "known_error": "In our tests on 61 crystals, our DFT code and VASP agreed within 0.05 eV on a centre and 1 point on a share nine times in ten, but another choice of orbitals often changes a share by 10 to 60% of itself, and typically moves a centre by 0.1 eV, or by 0.3 for an early metal's d and 0.7 for a metal's p."}, "notes": ["Our DFT code projects the states on free atoms' orbitals, made orthogonal by Löwdin's method, and our own script averages over energy, so counts and shares are approximate.", "A shell's centre is the mean energy of the middle 80% of its filled states, over all its element's atoms, and its marks are the means around their 10% and 90% points. Its count includes its share of the bonds, so a formally empty shell has one too.", "Energies are from the Fermi level, and states are counted down to −17 eV. A shell may have gaps between its marks, so its centre is a mean and needn't be a level. Weight in a distant band can pull a mark far out, and the centre too.", "Densities of states are of both spins, and are converged to about 5%, except beside narrow peaks and in dips. Those at the Fermi level are averaged over about 0.1 eV, so beside a steep edge they take in its tail.", "The rest of the states lies in shells that aren't named, such as most elements' outer s, or in no orbital, as between the atoms. Most metals' empty p shells aren't projected on, so their neighbours' counts and shares take in part of that weight.", "The d shell of Sc is wide enough to take in part of the neighbours' states, so its weight in the filled states and at the Fermi level can be too high.", "These states are calculated without spin–orbit coupling, which would split Bi 6p."], "caution": "The crystal's structure or ground state is in some doubt; see the notes after the results.", "structure": {"cell": {"a": 8.64, "c": 6.271}, "sites": [["Sc", "4d", "1/3", "2/3", 0], ["Sc", "6g", 0.2447, 0, 0.25], ["Bi", "6g", 0.6021, 0, 0.25], ["S", "2b", 0, 0, 0]], "relaxed_in": "r²SCAN", "starting_structure": "a guess, made by putting other elements into another crystal's structure, and relaxing or resizing it with learned potentials"}, "values": {"filled_shells": {"Sc 3d": {"electrons_per_atom": 2.0, "centre_eV": -2.08, "lower_mark_eV": -6.8, "upper_mark_eV": -0.2}, "Bi 6s": {"electrons_per_atom": 1.7, "centre_eV": -11.75, "lower_mark_eV": -12.4, "upper_mark_eV": -9.9}, "Bi 6p": {"electrons_per_atom": 3.9, "centre_eV": -3.37, "lower_mark_eV": -5.2, "upper_mark_eV": -1.8}, "S 3p": {"electrons_per_atom": 4.8, "centre_eV": -5.21, "lower_mark_eV": -6.5, "upper_mark_eV": -3.0}}, "states_at_the_fermi_level_per_eV_per_atom": 0.67, "mean_states_per_eV_per_atom_in_ranges_from_the_fermi_level": {"−1.5 to 0 eV": 0.38, "−0.3 to 0 eV": 0.8, "0 to 0.3 eV": 0.62, "0 to 1.5 eV": 0.86}, "shares_at_the_fermi_level_percent": {"Sc 3d": 87, "Bi 6p": 3, "S 3p": 1, "the rest": 9}, "states_at_the_fermi_level_per_eV_per_atom_of_its_element": {"Sc 3d": 1.05, "Bi 6s": 0.008, "Bi 6p": 0.069, "S 3p": 0.042}}, "ground_state": {"method": "r²SCAN", "program": "our DFT code", "energy_above_hull_meV_per_atom": 18, "magnetic_order": "ferromagnetic", "kind_of_order_is_decided_in_this_method": false}, "notes_on_the_results": {"notes": ["Within 1.5 eV of the Fermi level the density of states, per eV and atom and averaged over about 0.1 eV, is highest (1.78) at the upper end of that range. Within 1.5 eV of the Fermi level it is lowest (0.087) at −1.05 eV.", "The remaining notes are on the crystal's structure and ground state.", "The magnetic order is undecided, since the lowest states are too close to rank with confidence. DFT often gives a metal weak moments that the real one lacks, so this one's may not be real."]}, "run_times": {"this_property": ["Our DFT code, r²SCAN single point with density of states (18 atoms, 150 k-points, 891-point k-mesh for the density of states, spin-polarised): 95 s on 16 vCPUs (AMD EPYC)."]}}